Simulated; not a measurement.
{"property": "how strain changes a point defect's energies", "host": "monoclinic HfO2", "formula": "HfO2", "defect": "Lu on a site of Hf paired with an interstitial Li", "symbol": "Lu_Hf–Li_i", "method": "Plane-wave PAW DFT, in a supercell of 144 sites with one k-point away from Γ, Gaussian smearing of 0.01 eV and no symmetry, at 0 K and without vibrations, dispersion or spin–orbit coupling. Each charge starts from its own lowest site, structure and spin, which a search of many sites, rebonded shapes and random moves had found in r²SCAN and HSE06, without strain and with an older build. HSE06 relaxed the atoms to 0.005 eV/Å without strain, and to 0.01 at each strain of the series. DD-r²SCAN, r²SCAN and HSEsol each moved the atoms again, without strain. Each method has its own lattice and elastic constants, and its cutoff's middle is 510 eV in HSE06, 570 eV in DD-r²SCAN, 570 eV in r²SCAN and 570 eV in HSEsol. DD-r²SCAN is a dielectric-dependent global hybrid on r²SCAN, whose 22.0% of exact exchange is the inverse of r²SCAN's optical permittivity. Each relaxed cell was searched for lower electronic states, with an open shell's net spin held. A strained one starts from the unstrained structure and magnetic order, so another form may come lower under strain. Dipoles come from the stress less the perfect supercell's, averaged over the defect's own symmetry. Charged formation energies have Kumagai and Oba's correction, with r²SCAN's static permittivity and its slope in the strain. Their dipoles take the band edge's own slope, in place of the program's estimated offset.", "known_error": "Against measurements, and as a share of their mean size, HSE06 missed the volumes of 12 dopants in Si, Ge, GaAs and diamond by 20% on average, the pressure shifts of 16 levels in Si, Ge, GaAs and InP by 19%, and the traceless dipoles of 6 defects in Si and diamond by 26%, with every clear sign right. Most of those levels' shifts are largely the band's own. No other host was checked, and so no oxide or nitride.", "definitions": "Strain and stress are positive in tension. The conventional cell's a lies along x and its b in the plane of x and y, and tensors are listed as xx, yy, zz, yz, xz and xy. The elastic dipole is minus the formation energy's slope in the strain, with the atoms' chemical potentials fixed. The relaxation volume is that energy's slope in the pressure, where 1 Å³ is 6.24 meV/GPa. It's the crystal's change of volume at a fixed number of sites. An atom's listed neighbours are only its nearest, and may leave out bonds that are over about a tenth longer. A charged defect's values depend on where its electrons go, and have the Fermi level tied to the valence band's top unless they name the conduction band. Where a strain splits either edge, dipoles and slopes take its mean, while the series takes the highest valence state and the lowest conduction one. Under biaxial strain the crystal is a film on the named plane with a free face, and under uniaxial stress a bar along the named direction with free sides, both by linear elasticity. The values hold only for the printed form and its copies under the host's symmetry. Any form on an unlike site or along an unlike bond wasn't strained, though it can lie close in energy and have slopes of the other sign.", "notes": ["By the search it can also take the charge -2 and -1, at which it wasn't strained.", "All the methods share a supercell and k-point that needn't have the host's symmetry. Where an unpaired electron has nearly equal orbitals to choose from, that can pick one or turn the dipole.", "r²SCAN has no value for the charge +1, since a carrier spread over the supercell.", "At a volume change of +1.5% in HSE06, the charge +1 may have changed its form, as an atom moved 0.52 Å and its energy is 19 meV lower than the stresses account for.", "At a biaxial strain of -1% in HSE06, the charge +1 may have changed its form, as an atom moved 0.45 Å.", "At a uniaxial strain of -1% in HSE06, the charge +1 may have changed its form, as an atom moved 0.50 Å and its energy is 15 meV lower than the stresses account for."], "host_crystal": {"space_group": "P2_1/c", "a_b_c_Å": {"HSE06": [5.127, 5.174, 5.302], "DD-r²SCAN": [5.102, 5.164, 5.274], "r²SCAN": [5.113, 5.182, 5.295], "HSEsol": [5.083, 5.153, 5.247]}, "β_in_HSE06_degrees": 99.6, "volume_per_atom_Å3": {"HSE06": 11.56, "DD-r²SCAN": 11.42, "r²SCAN": 11.53, "HSEsol": 11.3}, "bulk_modulus_GPa": {"HSE06": 209, "DD-r²SCAN": 202, "r²SCAN": 195, "HSEsol": 197}, "elastic_constants_in_HSE06_GPa": {"C11": 358, "C12": 180, "C13": 107, "C15": 45, "C22": 421, "C23": 174, "C25": -9, "C33": 305, "C35": 2, "C44": 97, "C46": -11, "C55": 101, "C66": 141}, "band_gap_eV": {"HSE06": 5.72, "DD-r²SCAN": 6.59, "r²SCAN": 4.59, "HSEsol": 5.64}, "gap_under_pressure_meV_per_GPa": {"HSE06": 0.4, "DD-r²SCAN": 7.8, "r²SCAN": 5.4, "HSEsol": 11.3}, "dipole_to_add_per_unit_charge_for_the_conduction_band_in_HSE06_eV": [0.9, 1.7, -2.1, 0.0, -2.7, 0.0]}, "states": [{"charge": 1, "net_spin_μB": 1, "structure_in_HSE06": {"point_group_within_0.04_Å": "1", "in_words": "One Lu has 7 O at 2.17 to 2.31 Å and 1 Li at 2.61 Å, and lies 0.16 Å from a site of Hf, which in the perfect crystal has 7 neighbours at a mean 2.15 Å. One Li lies between the sites, with 2 O at 1.79 to 1.83 Å, 1 O at 2.00 Å, 1 Hf at 2.49 Å and 1 Lu at 2.61 Å. The largest moments, in μB, are 0.73 on O.", "nearest_atoms_Å": ["Lu 1.18 -0.08 -0.54", "Li -1.19 0.07 0.56", "O -0.79 -1.09 -0.80", "O -0.18 1.50 0.17", "O -2.89 0.96 1.12", "O 1.75 -1.56 0.95", "O 2.66 1.16 -1.59", "O 2.20 -1.62 -1.76", "O 2.21 1.05 1.15", "O 0.21 0.67 -2.50", "Hf -2.39 -0.50 2.66"]}, "Bader_charges_and_volumes_in_HSE06": "Lu +2.22 e and 11.1 Å³; Li +0.87 e and 2.6 Å³; the perfect host's Hf +2.77 e and 9.8 Å³; the perfect host's O -1.39 e and 12.5 Å³", "elastic_dipole_eV": {"HSE06": [11.1, 12.0, 9.9, -1.7, -3.0, 3.8], "DD-r²SCAN": [10.0, 12.5, 8.1, -1.9, -3.5, 4.5], "HSEsol": [9.0, 11.2, 6.8, -1.7, -3.4, 3.8]}, "relaxation_volume_Å3": {"HSE06": 8.6, "DD-r²SCAN": 7.9, "HSEsol": 7.2}, "relaxation_volume_with_the_Fermi_level_at_the_conduction_band_Å3": {"HSE06": 8.6, "DD-r²SCAN": 9.2, "HSEsol": 9.1}, "slopes_of_the_formation_energy": {"meV_per_%_of_biaxial_strain": {"(0 0 1)": {"HSE06": -151, "DD-r²SCAN": -157, "HSEsol": -147}}, "meV_per_%_of_strain_under_uniaxial_stress": {"[1 0 0]": {"HSE06": -66, "DD-r²SCAN": -61, "HSEsol": -58}}}}, {"charge": 0, "net_spin_μB": 0, "structure_in_HSE06": {"point_group_within_0.1_Å": "1", "in_words": "One Lu has 7 O at 2.19 to 2.31 Å and 1 Li at 2.58 Å, and lies 0.16 Å from a site of Hf, which in the perfect crystal has 7 neighbours at a mean 2.15 Å. One Li lies between the sites, with 2 O at 1.79 to 1.85 Å, 1 O at 2.08 Å, 1 Hf at 2.45 Å and 1 Lu at 2.58 Å.", "nearest_atoms_Å": ["Lu 1.11 -0.04 -0.64", "Li -1.12 0.03 0.66", "O -0.23 1.51 0.18", "O -0.85 -1.06 -0.81", "O -2.94 0.95 1.08", "O 2.66 1.15 -1.63", "O 1.68 -1.55 0.90", "O 0.23 0.65 -2.55", "O 2.15 -1.63 -1.81", "O 2.15 1.06 1.11", "Hf -2.48 -0.51 2.62"]}, "Bader_charges_and_volumes_in_HSE06": "Lu +2.21 e and 11.0 Å³; Li +0.87 e and 2.6 Å³", "elastic_dipole_eV": {"HSE06": [9.5, 9.7, 7.3, -1.2, -3.8, 2.0], "DD-r²SCAN": [9.4, 9.9, 7.2, -1.2, -4.1, 2.0], "r²SCAN": [8.9, 9.4, 6.8, -1.2, -3.9, 2.0], "HSEsol": [9.1, 9.5, 7.2, -1.2, -4.0, 2.0]}, "relaxation_volume_Å3": {"HSE06": 7.1, "DD-r²SCAN": 7.3, "r²SCAN": 7.2, "HSEsol": 7.5}, "slopes_of_the_formation_energy": {"meV_per_%_of_biaxial_strain": {"(0 0 1)": {"HSE06": -138, "DD-r²SCAN": -137, "r²SCAN": -131, "HSEsol": -130}}, "meV_per_%_of_strain_under_uniaxial_stress": {"[1 0 0]": {"HSE06": -67, "DD-r²SCAN": -70, "r²SCAN": -66, "HSEsol": -69}}}}], "levels": [{"transition": "(+1/0)", "above_the_valence_band_eV": {"HSE06": 0.28, "DD-r²SCAN": 0.74, "HSEsol": 0.22}, "growth_of_its_distance_from_the_valence_band_meV_per_GPa": {"HSE06": -9, "DD-r²SCAN": -4, "HSEsol": 2}, "growth_of_its_distance_from_the_conduction_band_meV_per_GPa": {"HSE06": 10, "DD-r²SCAN": 11, "HSEsol": 9}}], "agreement_of_the_methods": "Each of the defect's volumes and slopes has 3 to 4 methods. Of the 9 that aren't close to zero, they differ on the sign of 1 (the shift of (+1/0) from the valence band), and their range is a median 6% of the largest size. They differ on the order of the charges' volumes.", "series_in_HSE06": {"hydrostatic_pressure": {"volume_change_%": [-1.5, 0.0, 1.5], "pressure_GPa": [3.05, 0.0, -3.16], "band_gap_eV": [5.732, 5.718, 5.723], "charge_+1": {"change_in_formation_energy_meV": [147, 0, -204], "the_same_at_the_conduction_band_meV": [161, 0, -199], "mean_distance_from_Lu_to_its_7_nearest_O_Å": [2.22, 2.23, 2.245], "mean_distance_from_Li_to_its_3_nearest_O_Å": [1.88, 1.875, 1.855]}, "charge_0": {"change_in_formation_energy_meV": [136, 0, -141], "mean_distance_from_Lu_to_its_7_nearest_O_Å": [2.218, 2.228, 2.24], "mean_distance_from_Li_to_its_2_nearest_O_Å": [1.816, 1.82, 1.817]}, "(+1/0)_above_the_valence_band_eV": [0.269, 0.28, 0.343]}, "biaxial_strain_on_(0 0 1)": {"strain_%": [-2.0, -1.0, 0.0, 1.0, 2.0], "stress_GPa": [-8.91, -4.41, 0.0, 4.24, 8.28], "volume_change_per_unit_strain": 1.08, "band_gap_eV": [5.882, 5.782, 5.718, 5.67, 5.63], "rise_of_the_valence_top_beyond_its_mean_slope_meV": [-37, -8, 0, -7, -28], "charge_+1": {"change_in_formation_energy_meV": [254, 135, 0, -159, -336], "the_same_at_the_conduction_band_meV": [418, 199, 0, -207, -424], "mean_distance_from_Lu_to_its_7_nearest_O_Å": [2.215, 2.225, 2.23, 2.239, 2.249], "mean_distance_from_Li_to_its_3_nearest_O_Å": [1.853, 1.84, 1.875, 1.884, 1.883]}, "charge_0": {"change_in_formation_energy_meV": [280, 139, 0, -138, -278], "mean_distance_from_Lu_to_its_7_nearest_O_Å": [2.212, 2.219, 2.228, 2.238, 2.248], "mean_distance_from_Li_to_its_2_nearest_O_Å": [1.799, 1.813, 1.82, 1.82, 1.817]}, "(+1/0)_above_the_valence_band_eV": [0.305, 0.284, 0.28, 0.301, 0.338]}, "uniaxial_stress_along_[1 0 0]": {"strain_%": [-1.0, 0.0, 1.0], "stress_GPa": [-2.48, 0.0, 2.59], "volume_change_per_unit_strain": 0.49, "band_gap_eV": [5.737, 5.718, 5.7], "charge_+1": {"change_in_formation_energy_meV": [40, 0, -72], "the_same_at_the_conduction_band_meV": [59, 0, -90], "mean_distance_from_Lu_to_its_7_nearest_O_Å": [2.231, 2.23, 2.233], "mean_distance_from_Li_to_its_3_nearest_O_Å": [1.83, 1.875, 1.902]}, "charge_0": {"change_in_formation_energy_meV": [65, 0, -69], "mean_distance_from_Lu_to_its_7_nearest_O_Å": [2.226, 2.228, 2.231], "mean_distance_from_Li_to_its_2_nearest_O_Å": [1.818, 1.82, 1.824]}, "(+1/0)_above_the_valence_band_eV": [0.305, 0.28, 0.283]}}, "run_times": ["HSE06 relaxation and search for lower states of the perfect supercell, in the DFT code (144 atoms): 42 s on one H200.", "HSE06 relaxation and search for lower states, in the DFT code, 3 runs (145 atoms): 49 to 72 s each on one H100.", "HSE06 relaxations and searches for lower states under strain of the perfect supercell, in the DFT code, 2 runs (144 atoms): 76 to 92 s each on one H200.", "HSE06 relaxations and searches for lower states under strain of the perfect supercell, in the DFT code (144 atoms): 138 s on one H100.", "HSE06 relaxations and searches for lower states under strain, in the DFT code, 2 runs (145 atoms): 287 to 437 s each on one H100.", "DD-r²SCAN relaxation and search for lower states of the perfect supercell, in the DFT code (144 atoms): 56 s on one H200.", "DD-r²SCAN relaxation and search for lower states, in the DFT code, 2 runs (145 atoms): 57 to 87 s each on one H100.", "r²SCAN relaxation and search for lower states of the perfect supercell, in the DFT code (144 atoms): 178 s on 16 vCPUs (AMD EPYC).", "r²SCAN relaxation and search for lower states, in the DFT code, 2 runs (145 atoms): 218 to 322 s each on 16 vCPUs (Intel Xeon 6975P-C).", "HSEsol relaxation and search for lower states of the perfect supercell, in the DFT code (144 atoms): 58 s on one H100.", "HSEsol relaxation and search for lower states, in the DFT code, 2 runs (145 atoms): 65 to 82 s each on one H100."]}